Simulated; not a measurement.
{"formula": "Ca3WN3", "space_group": "P6_3/m", "property": "plasma frequency and Fermi velocity", "method": {"name": "r²SCAN", "program": "The DFT code and BoltzTraP2 26.3.1", "known_error": "In our tests on 28 metals, its plasma frequencies missed the measured ones by 13% in the median and were mostly too high, most of all in the magnets Fe and FeSn, at 1.7 and 2.6 times the measured."}, "notes": ["BoltzTraP2 interpolated the bands from 260 irreducible k-points. The sums over the Fermi surface are at 300 K, without spin–orbit coupling. The plasma frequency is Drude's, unscreened. All electrons are taken to have one mean free path λ, which isn't calculated. Correlations that make electrons heavier are left out.", "These are the figures of the magnetic order that is given, and can change much with that order.", "The remaining notes are on the crystal's structure and ground state.", "r²SCAN can give a metal moments that are too large, or that the real one lacks, and can choose the wrong order."], "caution": "Some of these results are doubtful; see the notes after them.", "values": {"plasma_frequency_eV": 1.23, "rms_fermi_velocity_1e5_m_per_s": 1.88, "resistivity_times_mean_free_path_1e-16_ohm_m2": 69.9, "lowest_plasma_frequency_eV": 0.91, "highest_plasma_frequency_eV": 1.7, "resistivity_times_mean_free_path_along_best_axis_1e-16_ohm_m2": 42.4, "resistivity_times_mean_free_path_along_worst_axis_1e-16_ohm_m2": 104, "spin_polarisation_of_current_percent": 93}, "structure": {"cell": {"a": 7.565, "c": 5.079}, "sites": [["Ca", "6h", 0.3432, 0.1218, 0.25], ["W", "2c", "1/3", "2/3", 0.25], ["N", "6h", 0.1391, 0.7487, 0.25]], "relaxed_in": "r²SCAN", "starting_structure": "a guess, made by putting other elements into another crystal's structure, and relaxing or resizing it with learned potentials"}, "ground_state": {"method": "r²SCAN", "program": "dft", "energy_above_hull_meV_per_atom": 73, "magnetic_order": "ferromagnetic", "kind_of_order_is_decided_in_this_method": false}, "notes_on_the_results": {"notes": ["The plasma frequency is 0.91 eV in the ab plane and 1.70 along c, with a root mean square of 1.23.", "The resistivity times λ is 104 × 10⁻¹⁶ Ω m² in the ab plane and 42.4 along c, with a harmonic mean of 69.9.", "The mean plasma frequency is 1.21 eV for the majority spin and 0.23 eV for the minority spin, which add in squares. In these sums the two spins have 0.27 and 0.03 states per eV and atom, with root-mean-square velocities of 1.94 and 1.17 × 10⁵ m/s. With one relaxation time, the current's spin polarisation is 93%, in favour of the majority spin.", "In this method it has few carriers, whose number rests on a slight overlap of the bands, so these figures are only rough.", "The remaining notes are on the crystal's structure and ground state.", "Another structure of this formula, one built by analogy with a form of Ca₃CrN₃, in space group Cmcm, lies 51 meV per atom below the crystal."]}, "run_times": {"this_property": ["r²SCAN single point with band energies, 5 runs (14 atoms, 490 k-points, spin-polarised): from 16 s (bands at 40 k-points) to 29 s (bands at 320 k-points) on 16 vCPUs (AMD EPYC), summing to 1.9 min.", "BoltzTraP2, band interpolation and Boltzmann transport, 3 runs (14 atoms): from 2 s (8 bands, 40 irreducible k-points) to 3 s (9 bands, 260 irreducible k-points) on 4 vCPUs (Intel Xeon), summing to 8 s.", "Together these used 30 vCPU-minutes."]}}